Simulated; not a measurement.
{"reaction": "GaF3 + TiCl4 → GaClF2 + TiCl3F", "what": "Exchange of ligands in the gas: F on Ga changes places with Cl on the Ti of TiCl4.", "about": "One reaction of two uncharged molecules in the gas. The first is a precursor for atomic layer or chemical vapour deposition, a fragment of one or the product of its earlier exchanges, and the other a co-reactant, etchant, by-product or radical that it may meet. Such reactions run where doses overlap, and are only analogues of those on a surface. The reaction was listed by rule, so the same pair may react faster in another way, and its molecules may never have been made. Each is taken as a monomer, though some, such as BH3 and many of Al's, dimerise. Formulas show which atoms are joined, and no multiple bonds.", "method": {"program": "PySCF 2.15.1, in Gaussian basis sets with density fitting. Elements beyond Kr have scalar-relativistic core potentials, and lighter ones no relativity.", "search": "The learned potential OrbMol-v2 searched each molecule's shapes, conformers and spins. It sought the path from random guesses with the bonds half made, and by drawing the free molecules together, and followed each saddle down on both sides. Isomers of one complex are taken to interconvert freely.", "structures": "The lowest few forms of each molecule and the lowest path's saddles were relaxed in ωB97X-D3(BJ), in def2-TZVP with def2-SVP on C and H. So were that path's intermediates, and the reactants' complex and the deepest one where the potential binds them by over 34 kJ/mol, in one whole spin. That functional also gave the harmonic vibrations (by finite differences), the dipoles, the Mayer bond orders and the Hirshfeld charges, whose free atoms are spherical, spin-restricted Hartree–Fock ones.", "energies": "Single points on those structures in def2-TZVPD, with no counterpoise correction. ωB97M-V is the main method, and each molecule has the spin that is lowest in it. Open shells are unrestricted, and so is a singlet saddle, pair's complex or molecule with a partly filled d shell, where ωB97X-D3(BJ) finds that lower. Those states were tested for stability only in that functional, from which the others start. The d⁰ molecules of Cr, Ru and Os were tested too, unless a doubt says otherwise, but are taken as open shells only where all four functionals prefer that by 8 kJ/mol or more, since exact exchange favours it. Other singlet molecules are restricted and untested. r²SCAN has no exact exchange, and usually puts barriers too low. Spin–orbit coupling is left out, but for the levels of free O, OH and halogen atoms, which are from separate first-order PBE0 runs in our DFT code.", "CCSD(T)": "On restricted Hartree–Fock orbitals with a frozen core, in def2-TZVPP, plus MP2's change on going to def2-QZVPP. It isn't extrapolated to a complete basis. Transition metals' outer s and p shells, and the d shells of Ga to Br and In to I, are correlated in these valence bases with no counterpoise correction, which overbinds their saddles and complexes (by up to 26 kJ/mol, or 39%, in a few tests in MP2).", "thermal_terms": "Ideal gases at 1 bar, of rigid rotors with unscaled harmonic vibrations, each in one conformer. The entropy of modes under about 100 cm⁻¹ is damped by Grimme's formula. All the methods share these terms.", "rates": "Transition-state theory from the free reactants over each saddle, with Eckart's tunnelling. That is in series with their meeting, as hard spheres 5 Å across, and with the products' parting, by detailed balance with such a meeting (or for a single product, with its falling apart at kT/h). They're forward rates, in the limit of high pressure, with any complex in a steady state. An error of 10 kJ/mol changes one eightfold at 300 °C. The shared entropies' error can be tenfold too, and isn't in the spread."}, "known_errors": ["Against measurements on small molecules, ωB97M-V missed three of our five marks. Its reaction enthalpies are off by 7 kJ/mol on average (8%) in 27 cases with no transition metal, which passed, and by 20 (24%) in 14 with one, which missed. Its 16 rates of abstraction are off threefold on average, which passed. Its 12 other rates are off twentyfold, and their changes between like cases by 106%, which missed. The worst are its only two of transition metals: Ti(NMe2)4 with NH3 is ten million times too slow, for no known reason, and Fe(CO)4 with H2, which changes spin, 20,000 times too fast. Its 20 activation energies are off by 7 kJ/mol (42%), which missed. In that order CCSD(T), which lacks that Ti case, is off by 6%, 16%, elevenfold, eightfold and 21%. Four more cases have no calculated rate. Nearly all the rates are of silanes and germanes, and none is of Mo, W, Ru, Rh or Ir, nor of an exchange between centres, a silylation, an addition to an oxo or a transfer of O.", "In 47 random cases with a rate, most of them small, a separate search from other random starts gave one over ten times higher in 1 (2%), by 300,000 times, and over ten times lower in 2.", "DFT refines only the potential's lowest saddle for a stage, unless that fails. "], "molecules": {"GaF3": {"spin": "singlet", "reacting_bonds": ["Ga–F 1.73 Å, order 1.06"], "charges_e": ["Ga +0.83"], "dipole_D": 0.02, "symmetry_number": 6}, "TiCl4": {"spin": "singlet", "reacting_bonds": ["Ti–Cl 2.16 Å, order 1.20"], "dipole_D": 0.0, "symmetry_number": 12}, "GaClF2": {"spin": "singlet", "reacting_bonds": ["Ga–Cl 2.09 Å, order 1.22"], "charges_e": ["Ga +0.72"], "dipole_D": 0.96, "symmetry_number": 2}, "TiCl3F": {"spin": "singlet", "reacting_bonds": ["Ti–F 1.73 Å, order 1.03"], "dipole_D": 0.19, "symmetry_number": 3}}, "reaction_enthalpy_at_298_K_kJ_mol": {"ωB97M-V": -62.2, "PW6B95-D3(BJ)": -55.8, "PBE0-D3(BJ)": -58.0, "r²SCAN-D4": -59.2, "CCSD(T)": -49.3, "range": "12.9 kJ/mol, 23% of their mean size", "signs": "agree"}, "of_which_zero_point_kJ_mol": 0.4, "reaction_entropy_at_298_K_J_mol_K": 21.1, "ωB97M-V_reaction_free_energy_at_1_bar_kJ_mol": {"100 °C": -70.1, "200 °C": -72.4, "300 °C": -74.6, "400 °C": -76.9}, "paths": [{"whole_spin": "singlet", "tries": 216, "path": "The lowest found. A lower one may exist.", "another_search": "Those tries were in two searches, of which the other found no path.", "stages": [{"no_barrier": "On the potential the free reactants can fall together into the products' complex with no barrier. ωB97X-D3(BJ) single points at 18 places on that approach, from +1 to -123 kJ/mol over those molecules in their lowest spins, show none over 4 kJ/mol, though one between two of them wouldn't show, and that functional and basis tend to bind more than ωB97M-V does."}], "lowest_complexes_found": [{"what": "the products' complex", "enthalpy_over_the_free_reactants_at_298_K_kJ_mol": {"ωB97M-V": -167.7, "PW6B95-D3(BJ)": -156.9, "PBE0-D3(BJ)": -158.1, "r²SCAN-D4": -165.8, "range": "10.8 kJ/mol, 7% of their mean size", "signs": "agree"}, "entropy_at_298_K_J_mol_K": -142.5, "parting": ["Ga–F 4.44 Å, order 0.00", "Ti–Cl 4.66 Å, order 0.00"], "forming": ["Ga–Cl 2.11 Å, order 1.19", "Ti–F 1.73 Å, order 1.08"], "other_bonds_between_the_two": ["Ga–Cl 2.21 Å, order 0.76", "F–Ti 1.91 Å, order 0.52"], "charge_on_the_first_reactants_atoms_e": -0.09}]}], "rates": {"no_saddle": "The methods enter only by the reaction's free energy, so their agreement says nothing of the rate's error.", "°C": [100, 200, 300, 400], "log10_rate_constant_cm3_per_molecule_and_s": {"hard spheres": [-9.6, -9.5, -9.5, -9.5]}, "ωB97M-V_log10_chance_per_collision": [0.0, 0.0, 0.0, 0.0], "ωB97M-V_limited_at_300_°C_by": "the reactants' meeting, so this is only a ceiling, and the need to line up can make the real rate far lower"}, "run_times": ["search over shapes, conformers and spins, with the learned potential OrbMol-v2, 4 runs (4 to 5 atoms): 13 to 18 s each on 4 vCPUs (AMD EPYC, Intel Xeon).", "ωB97X-D3(BJ) relaxations and vibrations, and single points in four functionals, in PySCF, 2 runs (4 atoms): 86 to 106 s each on 4 vCPUs (AMD EPYC, Intel Xeon).", "ωB97X-D3(BJ) relaxations and vibrations, and single points in four functionals, in PySCF, 2 runs (5 atoms): 141 to 186 s each on 8 vCPUs (AMD EPYC).", "search for a reaction's path, with the learned potential OrbMol-v2, 2 runs (9 atoms): 163 to 311 s each on 16 vCPUs (AMD EPYC, Intel Xeon).", "ωB97X-D3(BJ) relaxation of a complex, its vibrations, and single points in four functionals, in PySCF, 2 runs (9 atoms): 724 to 1,152 s each on 16 vCPUs (AMD EPYC).", "ωB97X-D3(BJ) single points along a path, in PySCF (9 atoms): 385 s on 16 vCPUs (AMD EPYC).", "CCSD(T) in a triple-zeta basis, and MP2 in that and a quadruple-zeta one, in PySCF (4 atoms): 91 s on 4 vCPUs (Intel Xeon).", "CCSD(T) in a triple-zeta basis, and MP2 in that and a quadruple-zeta one, in PySCF, 3 runs (4 to 5 atoms): 58 to 423 s each on 8 vCPUs (AMD EPYC)."]}